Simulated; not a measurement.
{"material": "Fm-3m InTe(111) on P-3m1 CaZn₂P₂(10-11)", "family": "metals on semiconductors and insulators", "design": {"substrate": "CaZn2P2", "film": "InTe", "fit": 1}, "method": "One abrupt interface between two stoichiometric slabs in vacuum, at 0 K, with the film strained to the substrate. Indices are on the axes of each space group's standard setting. Each crystal was relaxed beforehand in r²SCAN+rVV10 in VASP. The learned potential PET-MAD ranked its faces and endings, and with D3 chose the arrangement, and but for magnetic metals and some other magnets set the film's thinning and inner displacements and each slab's far face, which DFT holds as they are. r²SCAN+rVV10 in our DFT code (PAW, 480 eV, dipole correction) relaxed up to 6 Å on each side of the interface, and the same atoms of each slab alone, for up to three pairs of endings. The values are those of the pair with the highest work of separation less the cost of its two cuts, which is the potential's less what the bare slabs gain in DFT. Band edges are those of the unstrained bulk crystals in HSE06, plus any spin–orbit shift from r²SCAN in VASP, lined up by the atoms' potentials in each slab's middle, and followed to the interface along any field there.", "check_against_measurements": {"summary": "The barriers were compared with published measurements on 249 pairs, whatever face was measured and with a pair's two barriers related by its measured gap, and were 0.45 eV off for electrons and 0.53 for holes (root mean square), with the largest misses on wide gaps. Their differences between two substrates under one metal beat predicting none, though for electrons only narrowly without the gaps of over 5 eV, but those between two metals on one substrate didn't: they were 0.44 eV off against 0.38, though 70% of those measured at 0.2 eV or more had the right sign. The works were compared with those of 62 pairs, mostly from liquid drops on ceramics or glass and then raised by 28% (the median by which the solid metals' calculated surface energies exceed their liquids' measured surface tensions), and were 0.76 J/m² too high on average, most of all on nitrides, SiC and diamond, and their differences were worse than predicting none (1.04 against 0.54 J/m²). The dipole is unchecked. Where two metals' barriers were calculated to differ by 0.65 eV or more, the measured difference was typically a third of that, so a ranking of metals is the calculation's, and may not hold in real contacts. The 25 electron barriers that were calculated at 0.6 eV or less, with 1.5 eV or more for holes, were 0.5 eV too low on average. About a fifth of the library was added after this comparison: most of its magnets, ordered alloys and semimetals, every crystal of over 24 atoms, and those with Pr, Nd or a noble gas. Eleven electron barriers with those metals, seven of them Cr's, were then 0.77 eV off, or 0.43 without Cr on BN, which was 2.2 eV too low. Three more were stopped unfinished.", "properties": {"electron barrier": {"bar": "missed, with an error in a change of substrate of 0.63 eV, against a bar of 0.40 and 1.31 for predicting no change", "least_change_taken_as_resolved": "0.65 eV"}, "hole barrier": {"bar": "missed, with an error in a change of substrate of 0.80 eV, against a bar of 0.40 and 1.71 for predicting no change", "least_change_taken_as_resolved": "0.8 eV"}}, "failed": {"a barrier's change between two metals on one substrate": "an error of 0.44 eV, against a bar of 0.40 and 0.38 for predicting no change", "work of separation": "an error in a change of 1.04 J/m², against a bar of 0.45 and 0.54 for predicting no change"}}, "known_limit": "Against measurements of liquid metals on crystals with a gap, this method's works of separation did worse than predicting no change. They are those of ideal, clean faces, and can be many times the measured ones, above all on diamond, SiC and nitrides.", "warnings": ["Nothing tests how far the two crystals would react in time, or whether this interface could be grown. Other faces, endings or oxygen contents can give very different values."], "caution": "Some of these results are doubtful; see the notes after them.", "substrate": {"formula": "CaZn2P2", "space_group": "P-3m1", "lattice_lengths_A": [4.004, 4.004, 6.79], "face": "(10-11)", "cells_in_the_ending": 1, "outer_planes_before_relaxing": "Zn, CaP at 0.8 Å, P at 1.1 Å, Zn at 1.9 Å", "on_the_relaxed_bare_face": "each element's outermost atom lies at a depth of 0.0 Å for Zn, 0.1 Å for P and 0.4 Å for Ca", "hse06_gap_eV": 1.5, "r2scan_rvv10_gap_without_spin_orbit_coupling_eV": 1.08, "spin_orbit_coupling_included": true, "bare_ionisation_energy_eV": 4.21, "bare_electron_affinity_eV": 2.71}, "film": {"formula": "InTe", "space_group": "Fm-3m", "lattice_lengths_A": [6.197, 6.197, 6.197], "face": "(111)", "cells_in_the_ending": 1, "outer_planes_before_relaxing": "In, Te at 1.8 Å", "on_the_relaxed_bare_face": "each element's outermost atom lies at a depth of 0.0 Å for In and 1.8 Å for Te", "note": "The lattice lengths are the unstrained crystal's, and the bare levels the strained film's.", "bare_work_function_eV": 4.15}, "fit": "7 cells of InTe(111) on 4 of CaZn₂P₂(10-11), with [1-21] along [2-1-1-3], in 122.1 Å² and 216 atoms; the film is strained by +3.9% and +0.9% in the plane and −2.7% along its normal", "values": {"electron_barrier_eV": 1.32, "hole_barrier_eV": 0.18, "work_of_separation_J_per_m2": 0.49, "shortest_distance_across_A": 2.66, "interface_dipole_eV": 0.12}, "standard_errors": {"work_of_separation_J_per_m2": 0.02, "electron_barrier_eV": 0.22, "hole_barrier_eV": 0.22, "interface_dipole_eV": 0.41, "shortest_distance_across_A": 0.05}, "definitions": {"electron_barrier_eV": "The substrate's conduction edge less the Fermi level.", "hole_barrier_eV": "The Fermi level less the substrate's valence edge.", "work_of_separation_J_per_m2": "The energy to part the interface into two relaxed slabs, with the film still strained.", "shortest_distance_across_A": "The shortest distance between an atom of the substrate and one of the film.", "interface_dipole_eV": "How far joining raises the film's levels against the substrate's, from where a common vacuum level puts them.", "standard_errors": "Rough allowances for tied endings, a field in a slab, charge in r²SCAN's bands or a semimetal's gap on the k-mesh. They aren't statistical, and leave out the method's own error."}, "search": ["the learned potential PET-MAD, with D3's dispersion, relaxed 32 placings of 2 pairs of endings, and has a work of separation of 0.56 J/m² for this one", "CaZn₂P₂ ends, before relaxing and in one cell of its face, in Zn, CaP at 0.8 Å, P at 1.1 Å, Zn at 1.9 Å", "InTe ends, before relaxing and in one cell of its face, in In, Te at 1.8 Å"], "other_endings": ["in the same DFT with InTe ending in Te, In at 1.8 Å, which ranks 0.04 J/m² behind: electron barrier 1.49 eV, hole barrier 0.01 eV, dipole +0.83 eV and work of separation 0.46 J/m², with a bare work function of 5.03 eV for InTe and Te–Zn nearest across (its joined cell's furthest atom, of Zn, moved 0.48 Å; less sure, for charge in r²SCAN's own bands)", "another pair of endings ties with the first, in this ranking or in the potential's alone, so its values could have come first"], "bonding": "shortest distance across 2.66 Å (In–Zn, the film's atom first); contacts within 1.17 times their covalent radii and 0.7 Å of both atoms' shortest: In–Zn 3.3 per nm² at 2.66–2.80 Å, In–Ca 2.5 per nm² at 3.22–3.28 Å", "structure": {"cell_A": [[2.002, 7.624, 0.0], [-14.013, 7.624, 0.0], [0.0, 0.0, 50.4]], "symbols": "Zn P Ca P Zn Zn P Ca P Zn Zn P Ca P Zn Zn P Ca P Zn Zn P Ca P Zn Zn P Ca P Zn Zn P Ca P Zn Zn P Ca P Zn Zn P Ca P Zn Zn P Ca P Zn Zn P Ca P Zn Zn P Ca P Zn Zn P Ca P Zn Zn P Ca P Zn Zn P Ca P Zn Zn P Ca P Zn Zn P Ca P Zn Zn P Ca P Zn Zn P Ca P Zn Zn P Ca P Zn Zn P Ca P Zn Zn P Ca P Zn Zn P Ca P Zn Zn P Ca P Zn Zn P Ca P Zn Zn P Ca P Zn Zn P Ca P Zn Zn P Ca P Zn Zn P Ca P Zn Zn P Ca P Zn Zn P Ca P Zn Zn P Ca P Zn Te In Te In Te In Te In Te In Te In Te In Te In Te In Te In Te In Te In Te In Te In Te In Te In Te In Te In Te In Te In Te In Te In Te In Te In Te In Te In Te In Te In", "substrate_atoms": 160, "positions_from_the_learned_potential_A": [[-8.01, 8.54, 6.56], [-10.01, 9.73, 6.72], [-8.01, 11.82, 6.99], [-10.01, 13.91, 7.14], [-10.01, 7.33, 8.01], [-10.01, 10.1, 9.13], [-8.01, 11.28, 9.84], [-10.01, 13.41, 10.07], [-10.01, 7.89, 10.32], [-8.01, 9.06, 10.99], [-8.01, 11.72, 12.23], [-10.01, 12.87, 12.93], [-10.01, 7.36, 13.15], [-8.01, 9.48, 13.37], [-10.01, 10.63, 14.08], [-10.01, 13.3, 15.31], [-10.01, 6.82, 16.02], [-8.01, 8.94, 16.24], [-10.01, 11.06, 16.46], [-8.01, 12.21, 17.17], [-10.01, 7.25, 18.4], [-8.01, 8.4, 19.11], [-10.01, 10.52, 19.33], [-8.01, 12.63, 19.54], [-10.01, 13.79, 20.25], [-8.01, 8.82, 21.49], [-10.01, 9.98, 22.2], [-8.01, 12.09, 22.42], [-12.01, 6.59, 22.63], [-10.01, 7.74, 23.34], [-10.01, 10.4, 24.59], [-8.0, 11.56, 25.25], [-10.01, 13.66, 25.53], [-10.02, 8.16, 25.71], [-8.0, 9.32, 26.42], [-8.03, 12.02, 27.63], [-10.0, 13.15, 28.42], [-10.06, 7.64, 28.6], [-8.03, 9.71, 28.78], [-10.02, 10.93, 29.32], [-4.0, 8.54, 6.56], [-6.01, 9.73, 6.72], [-6.01, 4.2, 6.99], [-8.01, 6.28, 7.14], [-6.01, 7.33, 8.01], [-6.0, 10.1, 9.13], [-6.01, 3.66, 9.84], [-8.01, 5.78, 10.07], [-6.01, 7.89, 10.32], [-4.0, 9.06, 10.99], [-6.01, 4.09, 12.23], [-8.01, 5.25, 12.93], [-6.01, 7.36, 13.15], [-4.0, 9.48, 13.37], [-6.01, 10.63, 14.08], [-8.01, 5.67, 15.31], [-6.01, 6.82, 16.02], [-4.0, 8.94, 16.24], [-6.01, 11.06, 16.46], [-6.01, 4.59, 17.17], [-6.01, 7.25, 18.4], [-4.0, 8.4, 19.11], [-6.01, 10.52, 19.33], [-6.01, 5.01, 19.54], [-8.01, 6.16, 20.25], [-4.0, 8.82, 21.49], [-6.01, 9.98, 22.2], [-6.01, 4.47, 22.42], [-8.01, 6.59, 22.63], [-6.01, 7.74, 23.34], [-6.0, 10.38, 24.59], [-6.0, 3.94, 25.24], [-8.0, 6.03, 25.54], [-6.01, 8.15, 25.73], [-4.0, 9.32, 26.41], [-5.98, 4.42, 27.61], [-8.0, 5.49, 28.45], [-6.01, 7.6, 28.81], [-3.96, 9.75, 28.77], [-6.02, 10.88, 29.25], [-12.01, 8.54, 6.56], [-0.0, 2.11, 6.72], [-12.02, 11.82, 6.99], [-0.0, 6.28, 7.14], [-12.01, 14.96, 8.01], [0.0, 2.48, 9.13], [-12.01, 11.28, 9.84], [-0.0, 5.78, 10.07], [-0.0, 0.27, 10.32], [-12.01, 9.06, 10.99], [-12.01, 11.72, 12.23], [0.0, 5.25, 12.93], [-12.01, 14.99, 13.15], [-12.01, 9.48, 13.37], [0.0, 3.01, 14.08], [-0.0, 5.67, 15.31], [-12.01, 14.45, 16.02], [-12.01, 8.94, 16.24], [-0.0, 3.43, 16.46], [-12.01, 12.21, 17.17], [-12.01, 14.87, 18.4], [-12.01, 8.4, 19.11], [0.0, 2.89, 19.33], [-12.01, 12.63, 19.54], [0.0, 6.16, 20.25], [-12.01, 8.82, 21.49], [0.0, 2.35, 22.2], [-12.01, 12.09, 22.42], [-0.0, 6.59, 22.63], [0.0, 0.12, 23.34], [0.0, 2.79, 24.58], [-12.01, 11.57, 25.24], [0.01, 6.05, 25.51], [-0.01, 0.55, 25.7], [-12.02, 9.36, 26.42], [-12.01, 12.05, 27.62], [0.01, 5.58, 28.38], [-0.0, 0.02, 28.58], [-12.04, 9.77, 28.78], [0.0, 3.37, 29.36], [-0.0, 8.54, 6.56], [-2.0, 9.73, 6.72], [-2.01, 4.2, 6.99], [-4.01, 6.28, 7.14], [-2.0, 7.33, 8.01], [-4.0, 2.48, 9.13], [-2.0, 3.66, 9.84], [-4.01, 5.78, 10.07], [-2.0, 7.89, 10.32], [-2.0, 1.43, 10.99], [-2.0, 4.09, 12.23], [-4.0, 5.25, 12.93], [-2.0, 7.36, 13.15], [-2.0, 1.86, 13.37], [-4.0, 3.01, 14.08], [-4.0, 5.67, 15.31], [-2.0, 6.82, 16.02], [-2.0, 1.32, 16.24], [-4.0, 3.43, 16.46], [-2.0, 4.59, 17.17], [-2.0, 7.25, 18.4], [0.0, 8.4, 19.11], [-4.0, 2.89, 19.33], [-2.0, 5.01, 19.54], [-4.0, 6.16, 20.25], [-2.0, 1.2, 21.49], [-4.0, 2.35, 22.2], [-2.0, 4.47, 22.42], [-4.0, 6.59, 22.63], [-2.0, 7.74, 23.34], [-4.0, 2.78, 24.58], [-2.0, 3.96, 25.24], [-4.0, 6.06, 25.5], [-1.99, 8.18, 25.7], [-2.0, 1.75, 26.43], [-1.97, 4.45, 27.62], [-3.99, 5.6, 28.34], [-1.96, 7.66, 28.59], [-1.99, 2.19, 28.8], [-4.0, 3.35, 29.28], [-1.05, 1.32, 43.84], [-11.26, 14.7, 42.52], [-12.62, 10.01, 40.41], [-1.07, 1.6, 38.79], [-13.28, 7.41, 37.05], [-12.57, 9.88, 35.31], [-1.15, 1.55, 33.53], [-13.37, 7.39, 31.73], [-2.19, 5.67, 43.84], [-0.39, 3.8, 42.52], [0.25, 6.74, 40.41], [-2.22, 5.96, 38.79], [-0.41, 4.14, 37.05], [0.25, 6.66, 35.32], [-2.13, 5.76, 33.38], [-0.26, 3.97, 31.91], [-6.48, 6.76, 43.84], [-4.68, 4.89, 42.52], [-4.04, 7.83, 40.41], [-6.51, 7.05, 38.79], [-4.7, 5.23, 37.05], [-4.05, 7.7, 35.16], [-6.22, 7.04, 32.27], [-4.34, 4.81, 31.56], [-3.34, 10.03, 43.84], [-1.54, 8.16, 42.52], [-2.89, 3.47, 40.41], [-3.36, 10.31, 38.79], [-1.55, 8.5, 37.05], [-2.87, 3.39, 35.32], [-3.31, 10.23, 33.52], [-1.52, 8.43, 31.76], [-10.77, 7.85, 43.84], [-8.97, 5.98, 42.52], [-8.33, 8.92, 40.41], [-10.8, 8.14, 38.79], [-8.99, 6.32, 37.05], [-8.28, 8.8, 35.11], [-10.96, 8.24, 33.36], [-9.09, 6.32, 31.41], [-7.63, 11.12, 43.84], [-5.83, 9.25, 42.52], [-7.18, 4.56, 40.41], [-7.65, 11.4, 38.79], [-5.84, 9.59, 37.05], [-7.18, 4.41, 35.29], [-7.65, 11.6, 33.4], [-5.67, 9.96, 31.76], [-11.92, 12.21, 43.84], [-10.12, 10.34, 42.52], [-9.47, 13.28, 40.41], [-11.94, 12.49, 38.79], [-10.13, 10.68, 37.05], [-9.41, 13.21, 35.31], [-11.93, 12.53, 33.53], [-10.13, 10.77, 31.93]], "relaxed_positions_A": [[-8.01, 8.54, 6.56], [-10.01, 9.73, 6.72], [-8.01, 11.82, 6.99], [-10.01, 13.91, 7.14], [-10.01, 7.33, 8.01], [-10.01, 10.1, 9.13], [-8.01, 11.28, 9.84], [-10.01, 13.41, 10.07], [-10.01, 7.89, 10.32], [-8.01, 9.06, 10.99], [-8.01, 11.72, 12.23], [-10.01, 12.87, 12.93], [-10.01, 7.36, 13.15], [-8.01, 9.48, 13.37], [-10.01, 10.63, 14.08], [-10.01, 13.3, 15.31], [-10.01, 6.82, 16.02], [-8.01, 8.94, 16.24], [-10.01, 11.06, 16.46], [-8.01, 12.21, 17.17], [-10.01, 7.25, 18.4], [-8.01, 8.4, 19.11], [-10.01, 10.52, 19.33], [-8.01, 12.63, 19.54], [-10.01, 13.79, 20.25], [-8.01, 8.82, 21.49], [-10.01, 9.98, 22.2], [-8.01, 12.09, 22.42], [-12.01, 6.59, 22.63], [-10.01, 7.74, 23.34], [-10.01, 10.41, 24.58], [-8.01, 11.56, 25.28], [-10.01, 13.67, 25.52], [-10.01, 8.17, 25.72], [-8.01, 9.32, 26.43], [-8.04, 12.06, 27.64], [-10.02, 13.17, 28.45], [-10.07, 7.67, 28.57], [-8.03, 9.7, 28.8], [-10.02, 10.93, 29.24], [-4.0, 8.54, 6.56], [-6.01, 9.73, 6.72], [-6.01, 4.2, 6.99], [-8.01, 6.28, 7.14], [-6.01, 7.33, 8.01], [-6.0, 10.1, 9.13], [-6.01, 3.66, 9.84], [-8.01, 5.78, 10.07], [-6.01, 7.89, 10.32], [-4.0, 9.06, 10.99], [-6.01, 4.09, 12.23], [-8.01, 5.25, 12.93], [-6.01, 7.36, 13.15], [-4.0, 9.48, 13.37], [-6.01, 10.63, 14.08], [-8.01, 5.67, 15.31], [-6.01, 6.82, 16.02], [-4.0, 8.94, 16.24], [-6.01, 11.06, 16.46], [-6.01, 4.59, 17.17], [-6.01, 7.25, 18.4], [-4.0, 8.4, 19.11], [-6.01, 10.52, 19.33], [-6.01, 5.01, 19.54], [-8.01, 6.16, 20.25], [-4.0, 8.82, 21.49], [-6.01, 9.98, 22.2], [-6.01, 4.47, 22.42], [-8.01, 6.59, 22.63], [-6.01, 7.74, 23.34], [-6.01, 10.39, 24.59], [-6.01, 3.93, 25.29], [-8.01, 6.05, 25.53], [-6.01, 8.15, 25.74], [-4.0, 9.31, 26.41], [-6.01, 4.43, 27.64], [-8.02, 5.51, 28.51], [-6.01, 7.62, 28.71], [-3.98, 9.72, 28.79], [-6.02, 10.87, 29.2], [-12.01, 8.54, 6.56], [-0.0, 2.11, 6.72], [-12.02, 11.82, 6.99], [-0.0, 6.28, 7.14], [-12.01, 14.96, 8.01], [0.0, 2.48, 9.13], [-12.01, 11.28, 9.84], [-0.0, 5.78, 10.07], [-0.0, 0.27, 10.32], [-12.01, 9.06, 10.99], [-12.01, 11.72, 12.23], [0.0, 5.25, 12.93], [-12.01, 14.99, 13.15], [-12.01, 9.48, 13.37], [0.0, 3.01, 14.08], [0.0, 5.67, 15.31], [-12.01, 14.45, 16.02], [-12.01, 8.94, 16.24], [0.0, 3.43, 16.46], [-12.01, 12.21, 17.17], [-12.01, 14.87, 18.4], [-12.01, 8.4, 19.11], [0.0, 2.89, 19.33], [-12.01, 12.63, 19.54], [0.0, 6.16, 20.25], [-12.01, 8.82, 21.49], [0.0, 2.35, 22.2], [-12.01, 12.09, 22.42], [0.0, 6.59, 22.63], [0.0, 0.12, 23.34], [-0.0, 2.79, 24.57], [-12.01, 11.56, 25.27], [0.0, 6.05, 25.5], [-0.01, 0.56, 25.71], [-12.02, 9.35, 26.42], [-12.02, 12.07, 27.63], [0.0, 5.58, 28.4], [-0.02, 0.03, 28.55], [-12.04, 9.75, 28.81], [0.0, 3.34, 29.27], [-0.0, 8.54, 6.56], [-2.0, 9.73, 6.72], [-2.01, 4.2, 6.99], [-4.01, 6.28, 7.14], [-2.0, 7.33, 8.01], [-4.0, 2.48, 9.13], [-2.0, 3.66, 9.84], [-4.01, 5.78, 10.07], [-2.0, 7.89, 10.32], [-2.0, 1.43, 10.99], [-2.0, 4.09, 12.23], [-4.0, 5.25, 12.93], [-2.0, 7.36, 13.15], [-2.0, 1.86, 13.37], [-4.0, 3.01, 14.08], [-4.0, 5.67, 15.31], [-2.0, 6.82, 16.02], [-2.0, 1.32, 16.24], [-4.0, 3.43, 16.46], [-2.0, 4.59, 17.17], [-2.0, 7.25, 18.4], [0.0, 8.4, 19.11], [-4.0, 2.89, 19.33], [-2.0, 5.01, 19.54], [-4.0, 6.16, 20.25], [-2.0, 1.2, 21.49], [-4.0, 2.35, 22.2], [-2.0, 4.47, 22.42], [-4.0, 6.59, 22.63], [-2.0, 7.74, 23.34], [-4.01, 2.79, 24.58], [-2.01, 3.95, 25.27], [-4.01, 6.06, 25.5], [-2.0, 8.17, 25.71], [-2.01, 1.73, 26.42], [-1.98, 4.45, 27.62], [-4.0, 5.57, 28.42], [-1.98, 7.65, 28.56], [-2.0, 2.14, 28.82], [-4.0, 3.29, 29.21], [-1.03, 1.32, 43.78], [-11.24, 14.7, 42.46], [-12.6, 10.01, 40.35], [-1.06, 1.6, 38.73], [-13.26, 7.41, 36.99], [-12.56, 9.88, 35.29], [-1.14, 1.53, 33.48], [-13.31, 7.39, 31.68], [-2.17, 5.67, 43.78], [-0.38, 3.8, 42.46], [0.27, 6.74, 40.35], [-2.2, 5.96, 38.73], [-0.39, 4.14, 36.99], [0.28, 6.65, 35.29], [-2.14, 5.77, 33.39], [-0.27, 3.98, 31.86], [-6.46, 6.76, 43.78], [-4.66, 4.89, 42.46], [-4.02, 7.83, 40.35], [-6.49, 7.05, 38.73], [-4.68, 5.23, 36.99], [-3.99, 7.71, 35.21], [-6.2, 7.02, 32.44], [-4.36, 4.84, 31.52], [-3.32, 10.03, 43.78], [-1.52, 8.16, 42.46], [-2.87, 3.47, 40.35], [-3.34, 10.31, 38.73], [-1.53, 8.5, 36.99], [-2.84, 3.38, 35.27], [-3.3, 10.15, 33.51], [-1.51, 8.42, 31.71], [-10.75, 7.85, 43.78], [-8.95, 5.98, 42.46], [-8.31, 8.92, 40.35], [-10.78, 8.14, 38.73], [-8.97, 6.32, 36.99], [-8.26, 8.79, 35.09], [-10.95, 8.25, 33.35], [-9.0, 6.37, 31.36], [-7.61, 11.12, 43.78], [-5.81, 9.25, 42.46], [-7.16, 4.56, 40.35], [-7.63, 11.4, 38.73], [-5.82, 9.59, 36.99], [-7.18, 4.39, 35.28], [-7.6, 11.67, 33.33], [-5.68, 9.92, 31.73], [-11.9, 12.21, 43.78], [-10.1, 10.34, 42.46], [-9.45, 13.28, 40.35], [-11.92, 12.49, 38.73], [-10.11, 10.68, 36.99], [-9.41, 13.17, 35.3], [-11.91, 12.55, 33.48], [-10.11, 10.74, 31.89]], "largest_force_eV_per_A": 0.016}, "notes_on_the_results": {"warnings": ["The Fermi level has reached r²SCAN's own valence band, whose carriers hold it back, so the barriers are less sure. The edges are read just behind the relaxed atoms."]}, "run_times": ["structure search with the learned potential PET-MAD and D3 (216 atoms): 273 s on 16 vCPUs (AMD EPYC).", "r²SCAN+rVV10 potentials and edges of a bulk crystal in our DFT code (5 atoms): 6 s on 16 vCPUs (AMD EPYC).", "HSE06 band edges of a bulk crystal in our DFT code (5 atoms): 8 s on 16 vCPUs (AMD EPYC).", "r²SCAN+rVV10 relaxation of a slab in our DFT code, 5 runs (56 to 216 atoms): 70 to 1,927 s each on 16 vCPUs (Intel Xeon).", "r²SCAN+rVV10 single point of a slab in our DFT code, 2 runs (216 atoms): 216 to 244 s each on 60 vCPUs (AMD EPYC).", "r²SCAN+rVV10 single point of a slab in our DFT code, 3 runs (56 to 160 atoms): 44 to 264 s each on 16 vCPUs (Intel Xeon)."]}